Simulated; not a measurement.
{"series": "NiAl (CsCl type) with any excess held in solution", "what_changes": "the composition", "about": "These values are gathered from the members' own records, and the series may have further members that aren't given here. A pair of members is compared in the methods that have both. The methods disagree on it if two put it in opposite orders, each by more than any stated margin, and it's otherwise too close to tell if one is within that margin. Signs are counted likewise. A percentage is null where the mean size is within the margin. Agreement between methods doesn't show that they're right.", "quantities": [{"quantity": "the activation energy for carrying Al through the bulk, in the direction where it's least, in eV", "methods_and_checks": ["Plane-wave DFT, on the structures of each member's meta-GGA, which began from a learned potential's search. PBEsol and RPBE are single points. An activation energy is the slope of the net transport's Arrhenius plot at 300 °C, with dilute defects in equilibrium, and includes their formation. In a compound a tracer's can be lower. This method missed its lab check. The main method differed from the measured values of 12 energies of vacancies' formation and migration by 12% on average; 5 elements' activation energies of self-diffusion by 3% on average; 5 elements' diffusion coefficients at high temperatures by a factor of 6.9 on average (all too low); 7 tracers' activation energies in compounds by 27% on average (5 too high); and 4 tracers' diffusion coefficients in compounds by a factor of 110 on average (all too low). Those are in Al, Co, Cu, Mo, MoSi2, Ni2Si, Ni3Al, NiAl, TiAl and W, and we found no firm value for Ru, Rh or Ir. Only the compounds' tracers were outside our limits. Compounds were taken as exactly stoichiometric, though a slight excess of one element can move their energies by more than these misses."], "members": [{"member": "0.2 at.% more Ni", "r²SCAN": 3.03, "PBEsol": 2.89, "RPBE": 2.54}, {"member": "stoichiometric", "r²SCAN": 3.38, "PBEsol": 3.23, "RPBE": 2.86}, {"member": "0.2 at.% more Al", "r²SCAN": 3.44, "PBEsol": 3.31, "RPBE": 2.94}], "agreement": {"margin": 0.05, "all methods": {"on_each_member's_sign": {"agree": 3, "disagree": 0}, "on_each_pair's_order": {"agree": 3, "disagree": 0}}, "PBEsol against r²SCAN": {"on_each_member's_sign": {"agree": 3, "disagree": 0}, "on_each_pair's_order": {"agree": 3, "disagree": 0}, "mean_difference": -0.14, "mean_absolute_difference_as_percent_of_the_mean_size": 4.3, "mean_absolute_difference_in_changes_between_members_as_percent_of_their_mean_size": 4.9}, "RPBE against r²SCAN": {"on_each_member's_sign": {"agree": 3, "disagree": 0}, "on_each_pair's_order": {"agree": 3, "disagree": 0}, "mean_difference": -0.503, "mean_absolute_difference_as_percent_of_the_mean_size": 15.3, "mean_absolute_difference_in_changes_between_members_as_percent_of_their_mean_size": 7.3}}}, {"quantity": "the activation energy for carrying Ni through the bulk, in the direction where it's least, in eV", "methods_and_checks": ["Plane-wave DFT, on the structures of each member's meta-GGA, which began from a learned potential's search. PBEsol and RPBE are single points. An activation energy is the slope of the net transport's Arrhenius plot at 300 °C, with dilute defects in equilibrium, and includes their formation. In a compound a tracer's can be lower. This method missed its lab check. The main method differed from the measured values of 12 energies of vacancies' formation and migration by 12% on average; 5 elements' activation energies of self-diffusion by 3% on average; 5 elements' diffusion coefficients at high temperatures by a factor of 6.9 on average (all too low); 7 tracers' activation energies in compounds by 27% on average (5 too high); and 4 tracers' diffusion coefficients in compounds by a factor of 110 on average (all too low). Those are in Al, Co, Cu, Mo, MoSi2, Ni2Si, Ni3Al, NiAl, TiAl and W, and we found no firm value for Ru, Rh or Ir. Only the compounds' tracers were outside our limits. Compounds were taken as exactly stoichiometric, though a slight excess of one element can move their energies by more than these misses."], "members": [{"member": "0.2 at.% more Ni", "r²SCAN": 3.05, "PBEsol": 2.91, "RPBE": 2.62}, {"member": "stoichiometric", "r²SCAN": 3.5, "PBEsol": 3.34, "RPBE": 3.01}, {"member": "0.2 at.% more Al", "r²SCAN": 2.83, "PBEsol": 2.68, "RPBE": 2.42}], "agreement": {"margin": 0.05, "all methods": {"on_each_member's_sign": {"agree": 3, "disagree": 0}, "on_each_pair's_order": {"agree": 3, "disagree": 0}}, "PBEsol against r²SCAN": {"on_each_member's_sign": {"agree": 3, "disagree": 0}, "on_each_pair's_order": {"agree": 3, "disagree": 0}, "mean_difference": -0.15, "mean_absolute_difference_as_percent_of_the_mean_size": 4.8, "mean_absolute_difference_in_changes_between_members_as_percent_of_their_mean_size": 3.0}, "RPBE against r²SCAN": {"on_each_member's_sign": {"agree": 3, "disagree": 0}, "on_each_pair's_order": {"agree": 3, "disagree": 0}, "mean_difference": -0.443, "mean_absolute_difference_as_percent_of_the_mean_size": 14.2, "mean_absolute_difference_in_changes_between_members_as_percent_of_their_mean_size": 11.9}}}, {"quantity": "the activation energy for carrying whole formula units through the bulk, in the direction where it's least, in eV", "methods_and_checks": ["Plane-wave DFT, on the structures of each member's meta-GGA, which began from a learned potential's search. PBEsol and RPBE are single points. An activation energy is the slope of the net transport's Arrhenius plot at 300 °C, with dilute defects in equilibrium, and includes their formation. In a compound a tracer's can be lower. This method missed its lab check. The main method differed from the measured values of 12 energies of vacancies' formation and migration by 12% on average; 5 elements' activation energies of self-diffusion by 3% on average; 5 elements' diffusion coefficients at high temperatures by a factor of 6.9 on average (all too low); 7 tracers' activation energies in compounds by 27% on average (5 too high); and 4 tracers' diffusion coefficients in compounds by a factor of 110 on average (all too low). Those are in Al, Co, Cu, Mo, MoSi2, Ni2Si, Ni3Al, NiAl, TiAl and W, and we found no firm value for Ru, Rh or Ir. Only the compounds' tracers were outside our limits. Compounds were taken as exactly stoichiometric, though a slight excess of one element can move their energies by more than these misses."], "members": [{"member": "0.2 at.% more Ni", "r²SCAN": 3.06, "PBEsol": 2.91, "RPBE": 2.63}, {"member": "stoichiometric", "r²SCAN": 3.45, "PBEsol": 3.29, "RPBE": 2.98}, {"member": "0.2 at.% more Al", "r²SCAN": 3.44, "PBEsol": 3.31, "RPBE": 2.94}], "agreement": {"margin": 0.05, "all methods": {"on_each_member's_sign": {"agree": 3, "disagree": 0}, "on_each_pair's_order": {"agree": 2, "disagree": 0, "too_close_to_tell": 1}}, "PBEsol against r²SCAN": {"on_each_member's_sign": {"agree": 3, "disagree": 0}, "on_each_pair's_order": {"agree": 2, "disagree": 0, "too_close_to_tell": 1}, "mean_difference": -0.147, "mean_absolute_difference_as_percent_of_the_mean_size": 4.4, "mean_absolute_difference_in_changes_between_members_as_percent_of_their_mean_size": 7.7}, "RPBE against r²SCAN": {"on_each_member's_sign": {"agree": 3, "disagree": 0}, "on_each_pair's_order": {"agree": 2, "disagree": 0, "too_close_to_tell": 1}, "mean_difference": -0.467, "mean_absolute_difference_as_percent_of_the_mean_size": 14.1, "mean_absolute_difference_in_changes_between_members_as_percent_of_their_mean_size": 17.9}}}]}